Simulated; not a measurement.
{"reaction": "VOCl3 + HCOOH → VO(HCOO)Cl2 + HCl", "what": "Protolysis in the gas: the HCOO of HCOOH takes the place of Cl on V, and that leaves with its H.", "abbreviations": {"HCOO": "formate"}, "about": "One reaction of two uncharged molecules in the gas. The first is a precursor for atomic layer or chemical vapour deposition, a fragment of one or the product of its earlier exchanges, and the other a co-reactant, etchant, by-product or radical that it may meet. Such reactions run where doses overlap, and are only analogues of those on a surface. The reaction was listed by rule, so the same pair may react faster in another way, and its molecules may never have been made. Each is taken as a monomer, though some, such as BH3 and many of Al's, dimerise. Formulas show which atoms are joined, and no multiple bonds.", "method": {"program": "PySCF 2.15.1, in Gaussian basis sets with density fitting. Elements beyond Kr have scalar-relativistic core potentials, and lighter ones no relativity.", "search": "The learned potential OrbMol-v2 searched each molecule's shapes, conformers and spins. It sought the path from random guesses with the bonds half made, and by drawing the free molecules together, and followed each saddle down on both sides. Isomers of one complex are taken to interconvert freely.", "structures": "The lowest few forms of each molecule and the lowest path's saddles were relaxed in ωB97X-D3(BJ), in def2-TZVP with def2-SVP on C and H. So were that path's intermediates, and the reactants' complex and the deepest one where the potential binds them by over 34 kJ/mol, in one whole spin. That functional also gave the harmonic vibrations (by finite differences), the dipoles, the Mayer bond orders and the Hirshfeld charges, whose free atoms are spherical, spin-restricted Hartree–Fock ones.", "energies": "Single points on those structures in def2-TZVPD, with no counterpoise correction. ωB97M-V is the main method, and each molecule has the spin that is lowest in it. Open shells are unrestricted, and so is a singlet saddle, pair's complex or molecule with a partly filled d shell, where ωB97X-D3(BJ) finds that lower. Those states were tested for stability only in that functional, from which the others start. The d⁰ molecules of Cr, Ru and Os were tested too, unless a doubt says otherwise, but are taken as open shells only where all four functionals prefer that by 8 kJ/mol or more, since exact exchange favours it. Other singlet molecules are restricted and untested. r²SCAN has no exact exchange, and usually puts barriers too low. Spin–orbit coupling is left out, but for the levels of free O, OH and halogen atoms, which are from separate first-order PBE0 runs in our DFT code.", "CCSD(T)": "On restricted Hartree–Fock orbitals with a frozen core, in def2-TZVPP, plus MP2's change on going to def2-QZVPP. It isn't extrapolated to a complete basis. Transition metals' outer s and p shells, and the d shells of Ga to Br and In to I, are correlated in these valence bases with no counterpoise correction, which overbinds their saddles and complexes (by up to 26 kJ/mol, or 39%, in a few tests in MP2).", "thermal_terms": "Ideal gases at 1 bar, of rigid rotors with unscaled harmonic vibrations, each in one conformer. The entropy of modes under about 100 cm⁻¹ is damped by Grimme's formula. All the methods share these terms.", "rates": "Transition-state theory from the free reactants over each saddle, with Eckart's tunnelling. That is in series with their meeting, as hard spheres 5 Å across, and with the products' parting, by detailed balance with such a meeting (or for a single product, with its falling apart at kT/h). They're forward rates, in the limit of high pressure, with any complex in a steady state. An error of 10 kJ/mol changes one eightfold at 300 °C. The shared entropies' error can be tenfold too, and isn't in the spread."}, "known_errors": ["Against measurements on small molecules, ωB97M-V missed three of our five marks. Its reaction enthalpies are off by 7 kJ/mol on average (8%) in 27 cases with no transition metal, which passed, and by 20 (24%) in 14 with one, which missed. Its 16 rates of abstraction are off threefold on average, which passed. Its 12 other rates are off twentyfold, and their changes between like cases by 106%, which missed. The worst are its only two of transition metals: Ti(NMe2)4 with NH3 is ten million times too slow, for no known reason, and Fe(CO)4 with H2, which changes spin, 20,000 times too fast. Its 20 activation energies are off by 7 kJ/mol (42%), which missed. In that order CCSD(T), which lacks that Ti case, is off by 6%, 16%, elevenfold, eightfold and 21%. Four more cases have no calculated rate. Nearly all the rates are of silanes and germanes, and none is of Mo, W, Ru, Rh or Ir, nor of an exchange between centres, a silylation, an addition to an oxo or a transfer of O.", "In 47 random cases with a rate, most of them small, a separate search from other random starts gave one over ten times higher in 1 (2%), by 300,000 times, and over ten times lower in 2.", "DFT refines only the potential's lowest saddle for a stage, unless that fails. "], "molecules": {"VOCl3": {"spin": "singlet", "reacting_bonds": ["V–Cl 2.12 Å, order 1.12"], "charges_e": ["V +0.45"], "dipole_D": 0.34, "symmetry_number": 3}, "HCOOH": {"spin": "singlet", "reacting_bonds": ["H–O 0.97 Å, order 0.95"], "dipole_D": 1.52, "symmetry_number": 1}, "VO(HCOO)Cl2": {"spin": "singlet", "reacting_bonds": ["V–O 2.04 Å, order 0.59; summed over that group's 2 donor atoms, 1.17"], "charges_e": ["V +0.50"], "dipole_D": 2.94, "symmetry_number": 1}, "HCl": {"spin": "singlet", "reacting_bonds": ["H–Cl 1.28 Å, order 0.99"], "dipole_D": 1.26, "symmetry_number": 1}}, "reaction_enthalpy_at_298_K_kJ_mol": {"ωB97M-V": 19.9, "PW6B95-D3(BJ)": 24.3, "PBE0-D3(BJ)": 27.7, "r²SCAN-D4": 18.8, "CCSD(T)": 17.2, "range": "10.5 kJ/mol, 49% of their mean size", "signs": "agree"}, "of_which_zero_point_kJ_mol": -11.0, "reaction_entropy_at_298_K_J_mol_K": -24.4, "ωB97M-V_reaction_free_energy_at_1_bar_kJ_mol": {"100 °C": 29.1, "200 °C": 31.4, "300 °C": 33.7, "400 °C": 35.8}, "paths": [{"whole_spin": "singlet", "tries": 192, "path": "The lowest found. A lower one may exist.", "stages": [{"saddle_between": "the reactants' complex and the products' complex, by descents in DFT", "imaginary_mode_cm-1": "122i", "enthalpy_over_the_free_reactants_at_298_K_kJ_mol": {"ωB97M-V": 27.1, "PW6B95-D3(BJ)": 28.7, "PBE0-D3(BJ)": 23.7, "r²SCAN-D4": 15.8, "CCSD(T)": 28.6, "range": "12.9 kJ/mol, 52% of their mean size", "signs": "agree"}, "of_which_zero_point_kJ_mol": -6.9, "entropy_at_298_K_J_mol_K": -168.4, "parting": ["V–Cl 2.71 Å, order 0.42", "H–O 1.52 Å, order 0.18"], "forming": ["V–O 1.85 Å, order 0.70; summed over that group's 2 donor atoms, 0.72", "H–Cl 1.36 Å, order 0.79"], "charge_on_the_first_reactants_atoms_e": -0.01, "structure_Å": "V 0.00 0.00 0.00; Cl -1.33 -0.75 1.52; Cl 0.31 1.96 0.84; Cl -0.78 -2.30 -1.20; O 1.37 -0.65 0.12; O -0.27 0.59 -1.73; C 0.14 0.29 -2.94; H 0.22 1.17 -3.60; O 0.40 -0.83 -3.33; H -0.15 -1.82 -2.31"}]}], "rates": {"°C": [100, 200, 300, 400], "log10_rate_constant_cm3_per_molecule_and_s": {"ωB97M-V": [-19.1, -18.1, -17.4, -16.9], "PW6B95-D3(BJ)": [-19.3, -18.3, -17.6, -17.1], "PBE0-D3(BJ)": [-18.6, -17.7, -17.1, -16.7], "r²SCAN-D4": [-17.5, -16.8, -16.4, -16.1], "CCSD(T)": [-19.3, -18.3, -17.6, -17.1], "range": [1.8, 1.5, 1.2, 1.0]}, "ωB97M-V_log10_chance_per_collision": [-9.6, -8.7, -8.1, -7.6], "ωB97M-V_limited_at_300_°C_by": "a saddle", "ωB97M-V_tunnelling_factor_at_the_highest_saddle": [1.0, 1.0, 1.0, 1.0]}, "run_times": ["search over shapes, conformers and spins, with the learned potential OrbMol-v2, 4 runs (2 to 8 atoms): 10 to 41 s each on 4 vCPUs (AMD EPYC, Intel Xeon).", "ωB97X-D3(BJ) relaxations and vibrations, and single points in four functionals, in PySCF, 2 runs (5 to 8 atoms): 162 to 848 s each on 8 vCPUs (AMD EPYC).", "ωB97X-D3(BJ) relaxations and vibrations, and single points in four functionals, in PySCF, 2 runs (2 to 5 atoms): 8 to 63 s each on 4 vCPUs (AMD EPYC).", "search for a reaction's path, with the learned potential OrbMol-v2, 2 runs (10 atoms): 268 to 513 s each on 16 vCPUs (AMD EPYC).", "ωB97X-D3(BJ) saddle search and vibrations, and single points in four functionals, in PySCF (10 atoms): 3,088 s on 8 vCPUs (AMD EPYC).", "CCSD(T) in a triple-zeta basis, and MP2 in that and a quadruple-zeta one, in PySCF, 2 runs (8 to 10 atoms): 1,032 to 2,819 s each on 16 vCPUs (AMD EPYC).", "CCSD(T) in a triple-zeta basis, and MP2 in that and a quadruple-zeta one, in PySCF (5 atoms): 396 s on 8 vCPUs (AMD EPYC).", "CCSD(T) in a triple-zeta basis, and MP2 in that and a quadruple-zeta one, in PySCF, 2 runs (2 to 5 atoms): 4 to 26 s each on 4 vCPUs (AMD EPYC)."]}